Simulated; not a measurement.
{"formula": "Y2AgSn3", "space_group": "Fmmm", "property": "Bader charges", "method": {"name": "r²SCAN, with Bader's analysis of the density", "program": "our DFT code", "known_error": "In our tests on over 100 crystals, our DFT code's and VASP's mean charges of an element differed by 0.01 e in the median, and by about 0.3 e at most, in perchlorates, where our DFT code's match a calculation with all the electrons."}, "notes": ["Sites are numbered by element in the order of the structure's list, and are given only where an element's atoms differ by 0.05 e or more.", "A Bader charge is not an oxidation state: in a salt it's usually smaller, and in an alloy it also counts how the atoms share the space.", "Our own script averages the atoms' charges, and gives any maximum of the density on a bond between two like atoms of a non-metal or metalloid to those atoms.", "Electrons between the atoms, as in an electride, count as an atom's unless the density has a maximum there.", "The values leave out spin–orbit coupling."], "caution": "The crystal's structure or ground state is in some doubt; see the notes after the results.", "structure": {"cell": {"a": 10.166, "b": 7.085, "c": 16.566}, "sites": [["Y", "8f", 0.25, 0.25, 0.25], ["Y", "8h", 0, 0.2424, 0], ["Ag", "8i", 0, 0, 0.3326], ["Sn", "8i", 0, 0, 0.1674], ["Sn", "16n", 0.2632, 0, 0.0862]], "relaxed_in": "r²SCAN", "starting_structure": "a guess, made by putting other elements into a known structure and scaling its cell"}, "values": {"mean_charges_e": {"Y": 1.49, "Ag": -0.66, "Sn": -0.77}, "charges_of_unlike_sites_e": {"Sn1": -0.84, "Sn2": -0.74}, "mean_basin_volumes_Å3": {"Y": 17.9, "Ag": 23.9, "Sn": 29.8}}, "ground_state": {"method": "r²SCAN", "program": "our DFT code", "energy_above_hull_meV_per_atom": 185, "magnetic_order": "none"}, "notes_on_the_results": {"notes": ["The remaining notes are on the crystal's structure and ground state.", "The crystal's relaxation moved far from the starting structure."]}, "run_times": {"this_property": ["Our DFT code, r²SCAN single point with Bader charges (12 atoms, 300 k-points): 14 s on 16 vCPUs (AMD EPYC)."]}}